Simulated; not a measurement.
{"title": "C dissolved in RhAl, between its sites and at its vacancies", "series": ["C in intermetallic compounds, at vacancies", "C in intermetallic compounds, between the sites", "Light impurities in RhAl, at Al vacancies", "Light impurities in RhAl, at Rh vacancies", "Light impurities in RhAl, between the sites"], "method": "Plane-wave PAW DFT in VASP 6.6.1, in a neutral periodic cell of the ideal crystal, of fixed size, with no spin–orbit coupling. The supercells have no spin, though PBEsol tested the guest's main structures for a moment. The learned potentials PET-OMat-S 1.0 and PET-MAD-S 1.6 proposed structures and shaped the optimiser's steps, and give none of the values. r²SCAN relaxed them with quicker settings: a coarse 2×2×2 k-mesh, a smearing of 0.2 eV, a cutoff of 400 eV, and softer PAW datasets, some with fewer semicore shells. Those also gave the guest's force constants, by central differences with the host held still. Its final energies are single points at 500 eV, with the recommended or harder datasets, on a 5×5×5 mesh in the coarse mesh's density (Harris's energy), extrapolated from a smearing of 0.1 eV to none. For those each structure was given any symmetry that it had within 0.1 Å, and stretched to those datasets' lattice, which was relaxed at 800 eV. r²SCAN+rVV10, PBEsol and RPBE gave single points at those structures on the coarse mesh, stretched to each one's own lattice (for r²SCAN+rVV10 only to first order, by the pressure), and take r²SCAN's correction for the mesh and its force constants. Each relaxed its own gases and elements.", "search": "Each potential relaxed the guest from starts all over the crystal and within 2.8 Å of each vacancy, and shook the lowest forms. Forms with a neighbour of another element in the vacancy, and the guest at that neighbour's site, were also sought. r²SCAN screened the unlike low ones by single points, and relaxed the likeliest. A lower form can be missed, and the guest meets no other defect or guest. Twenty random cases were searched again, harder and from another seed but with the same potentials. They gave no lower interstitial, and one trap that was 0.04 eV lower. ", "definitions": "A solution energy is that of putting one guest atom in the crystal, in the lowest form found, and is positive where that costs energy. It's static unless it has the zero-point energies, of the guest and the gas alone. At a vacancy the guest may take the empty site or lie beside it, and the removed atom joins its own pure element (face-centred cubic Al; face-centred cubic Rh), so those energies are lower in a crystal that is poor in that element, and the sites are not for one equilibrium. A binding energy is that gained when an interstitial guest meets a vacancy that is already there. A solubility is the guests per host atom in equilibrium with 1 bar of each named gas, for an ideal gas and guests that don't meet. Above about −2 it only says how far the guest's activity must fall for the solution to be dilute, and any compound that the guest forms with the host would cap it. Values at a temperature count the guest's own harmonic vibrations and its equivalent places, but not the host's vibrations, expansion, melting or changes of phase, which can be worth a decade or two. A relaxation volume is the defect's swelling of the crystal at a fixed shape: the rise in the cell's pressure times its volume, over the bulk modulus for an even scaling of the perfect crystal. A free crystal's can differ much where the crystal is anisotropic or its atoms shift under pressure, and a small one even in sign. The strain energy is roughly what the even swelling would release, and hasn't been taken off.", "known_errors": "We found no sound measurement for this sort of guest and host, so these values are unchecked. In tests, a still finer mesh moved solution and binding energies by up to 0.07 eV (6%) in eight cases, harder datasets at 600 eV by up to 0.04 eV (1%) in six, and a self-consistent density moved five solution energies by up to 0.03 eV (1%). Seventeen metals' vacancies were within 3% of a second program's. The fine mesh's own correction can be 0.6 eV (20 to 60%), so the other methods, which borrow it, aren't wholly independent. The cell's size wasn't tested. Relaxation volumes come from the coarse mesh, and were up to 12% off for five interstitials, and probably about 20% for copper's vacancy, though one doubtful test gave 50%.", "host": {"name": "RhAl", "structure": "CsCl type", "space_group": "Pm-3m (221)", "r²SCAN lattice constants, Å": [2.979, 2.979, 2.979], "r²SCAN bulk modulus, under a uniform stretch with no relaxation, GPa": 214, "supercell": "108 sites, about 13 Å or more from their images", "formation energy, eV per atom": {"r²SCAN": -1.17, "r²SCAN+rVV10": -1.16, "PBEsol": -1.09, "RPBE": -1.07}, "r²SCAN mean Bader charges, e": {"Rh": -2.08, "Al": 2.08}}, "forms": {"as an interstitial": {"solution energy, eV": {"from diamond": {"static": {"r²SCAN": 4.49, "r²SCAN+rVV10": 4.55, "PBEsol": 4.29, "RPBE": 4.02}}, "from CH₄, leaving H₂": {"static": {"r²SCAN": 5.84, "r²SCAN+rVV10": 5.77, "PBEsol": 5.59, "RPBE": 5.47}, "with zero-point energies": {"r²SCAN": 5.29, "r²SCAN+rVV10": 5.22, "PBEsol": 5.06, "RPBE": 4.95}}}, "agreement": "r²SCAN, r²SCAN+rVV10, PBEsol and RPBE put the static solution energy from diamond from 4.02 to 4.55 eV, a spread of 12% of r²SCAN's value.", "log₁₀ of the solubility in this form": {"under CH₄ and H₂": {"100 °C": {"r²SCAN": -68.2, "r²SCAN+rVV10": -67.3, "PBEsol": -65.0, "RPBE": -63.6}, "400 °C": {"r²SCAN": -35.5, "r²SCAN+rVV10": -34.9, "PBEsol": -33.7, "RPBE": -32.9}, "800 °C": {"r²SCAN": -20.0, "r²SCAN+rVV10": -19.7, "PBEsol": -18.9, "RPBE": -18.4}}}, "r²SCAN's lowest form": {"form": "The guest lies 1.49 Å from the nearest site, which is one of Al.", "guest's nearest atoms' distances, Å": {"Al": [1.85, 1.85], "Rh": [2.13, 2.13, 2.13, 2.13]}, "guest's Bader charge, e": -1.68, "guest's Bader volume, Å³": 10.4, "quanta of the guest's vibrations, meV": [65, 65, 112], "relaxation volume, Å³": 11.5, "strain energy of the fixed cell, eV": 0.06, "atoms around the guest (x y z from it, Å)": "Al 0.00 0.00 -1.85; Al 0.00 0.00 1.85; Rh -1.51 -1.51 0.00; Rh 1.51 1.51 0.00; Rh -1.51 1.51 0.00; Rh 1.51 -1.51 0.00; Al -2.99 0.00 1.52; Al 0.00 -2.99 1.52; Al 0.00 2.99 -1.52; Al 2.99 0.00 -1.52; Al 0.00 2.99 1.52; Al 2.99 0.00 1.52; Al -2.99 0.00 -1.52; Al 0.00 -2.99 -1.52"}}, "at the Al vacancy": {"lone vacancy's formation energy, eV": {"r²SCAN": 2.05, "r²SCAN+rVV10": 2.14, "PBEsol": 2.15, "RPBE": 1.8}, "solution energy, with the making of the vacancy, eV": {"from diamond": {"static": {"r²SCAN": 6.01, "r²SCAN+rVV10": 6.08, "PBEsol": 5.78, "RPBE": 5.45}}, "from CH₄, leaving H₂": {"static": {"r²SCAN": 7.36, "r²SCAN+rVV10": 7.3, "PBEsol": 7.07, "RPBE": 6.89}, "with zero-point energies": {"r²SCAN": 6.78, "r²SCAN+rVV10": 6.73, "PBEsol": 6.51, "RPBE": 6.34}}}, "binding energy, eV": {"static": {"r²SCAN": 0.53, "r²SCAN+rVV10": 0.6, "PBEsol": 0.67, "RPBE": 0.38}, "with zero-point energies": {"r²SCAN": 0.56, "r²SCAN+rVV10": 0.63, "PBEsol": 0.69, "RPBE": 0.41}}, "agreement": "r²SCAN, r²SCAN+rVV10, PBEsol and RPBE put the static binding energy from 0.38 to 0.67 eV, a spread of 55% of r²SCAN's value.", "log₁₀ of the vacancies per host atom that would trap half of the guests": {"100 °C": {"r²SCAN": -8.2, "r²SCAN+rVV10": -9.2, "PBEsol": -10.1, "RPBE": -6.2}, "400 °C": {"r²SCAN": -4.9, "r²SCAN+rVV10": -5.5, "PBEsol": -5.9, "RPBE": -3.8}, "800 °C": {"r²SCAN": -3.4, "r²SCAN+rVV10": -3.8, "PBEsol": -4.1, "RPBE": -2.7}}, "in r²SCAN": {"form": "The guest lies 1.25 Å from the nearest site, which is one of Al. Site with no atom of its own within 0.7 Å: Al (1.2 Å from the guest).", "guest's nearest atoms' distances, Å": {"Al": [1.97], "Rh": [2.05, 2.05, 2.05, 2.05]}, "guest's Bader charge, e": -0.98, "guest's Bader volume, Å³": 10.1, "quanta of the guest's vibrations, meV": [52, 67, 67], "relaxation volume, Å³": 0.8, "strain energy of the fixed cell, eV": 0.0, "atoms around the guest (x y z from it, Å)": "Al -1.97 0.00 0.00; Rh -0.15 1.45 -1.45; Rh -0.15 -1.45 -1.45; Rh -0.15 1.45 1.45; Rh -0.15 -1.45 1.45; Al 1.30 -2.98 0.00; Al 1.30 0.00 2.98; Al 1.30 0.00 -2.98; Al 1.30 2.98 0.00; Al -1.74 0.00 -2.97; Al -1.74 2.97 0.00; Al -1.74 -2.97 0.00; Al -1.74 0.00 2.97; Rh 2.77 -1.50 -1.50; Rh 2.77 1.50 1.50; Rh 2.77 -1.50 1.50; Rh 2.77 1.50 -1.50"}}, "at the Rh vacancy": {"lone vacancy's formation energy, eV": {"r²SCAN": 1.96, "r²SCAN+rVV10": 2.02, "PBEsol": 1.9, "RPBE": 1.78}, "solution energy, with the making of the vacancy, eV": {"from diamond": {"static": {"r²SCAN": 5.14, "r²SCAN+rVV10": 5.21, "PBEsol": 5.0, "RPBE": 4.66}}, "from CH₄, leaving H₂": {"static": {"r²SCAN": 6.49, "r²SCAN+rVV10": 6.43, "PBEsol": 6.29, "RPBE": 6.11}, "with zero-point energies": {"r²SCAN": 5.93, "r²SCAN+rVV10": 5.86, "PBEsol": 5.74, "RPBE": 5.56}}}, "binding energy, eV": {"static": {"r²SCAN": 1.31, "r²SCAN+rVV10": 1.36, "PBEsol": 1.19, "RPBE": 1.15}, "with zero-point energies": {"r²SCAN": 1.33, "r²SCAN+rVV10": 1.38, "PBEsol": 1.21, "RPBE": 1.16}}, "agreement": "r²SCAN, r²SCAN+rVV10, PBEsol and RPBE put the static binding energy from 1.15 to 1.36 eV, a spread of 16% of r²SCAN's value.", "log₁₀ of the vacancies per host atom that would trap half of the guests": {"100 °C": {"r²SCAN": -18.6, "r²SCAN+rVV10": -19.2, "PBEsol": -17.0, "RPBE": -16.3}, "400 °C": {"r²SCAN": -10.6, "r²SCAN+rVV10": -11.0, "PBEsol": -9.7, "RPBE": -9.4}, "800 °C": {"r²SCAN": -6.9, "r²SCAN+rVV10": -7.2, "PBEsol": -6.4, "RPBE": -6.2}}, "in r²SCAN": {"form": "The guest lies 1.14 Å from the nearest site, which is one of Rh. Site with no atom of its own within 0.7 Å: Rh (1.1 Å from the guest).", "guest's nearest atoms' distances, Å": {"Al": [2.0, 2.0, 2.0, 2.0], "Rh": [2.11]}, "guest's Bader charge, e": -2.34, "guest's Bader volume, Å³": 15.1, "quanta of the guest's vibrations, meV": [54, 77, 77], "relaxation volume, Å³": 0.9, "strain energy of the fixed cell, eV": 0.0, "atoms around the guest (x y z from it, Å)": "Al -1.40 1.40 0.25; Al 1.40 -1.40 0.25; Al -1.40 -1.40 0.25; Al 1.40 1.40 0.25; Rh 0.00 0.00 2.11; Rh -3.07 0.00 -1.19; Rh 0.00 -3.07 -1.19; Rh 0.00 3.07 -1.19; Rh 3.07 0.00 -1.19; Al -1.44 -1.44 -2.59; Al 1.44 1.44 -2.59; Al -1.44 1.44 -2.59; Al 1.44 -1.44 -2.59"}}}, "run_times": ["a perfect crystal, relaxed in r²SCAN in VASP, 5 runs (1 to 2 atoms): 44 to 87 s each on 32 vCPUs (AMD EPYC, Intel Xeon).", "a perfect crystal, relaxed in PBEsol in VASP, 4 runs (1 to 2 atoms): 27 to 49 s each on 32 vCPUs (AMD EPYC).", "a perfect crystal, relaxed in RPBE in VASP, 4 runs (1 to 2 atoms): 27 to 59 s each on 32 vCPUs (AMD EPYC, Intel Xeon).", "a perfect crystal, relaxed in r²SCAN+rVV10 in VASP, 4 runs (1 to 2 atoms): 52 to 92 s each on 32 vCPUs (AMD EPYC).", "a reference gas, relaxed in r²SCAN in VASP, with its vibrations, 2 runs (2 to 5 atoms): 197 to 443 s each on 16 vCPUs (AMD EPYC).", "a reference gas, relaxed in PBEsol in VASP, with its vibrations, 2 runs (2 to 5 atoms): 195 to 223 s each on 16 vCPUs (AMD EPYC).", "a reference gas, relaxed in RPBE in VASP, with its vibrations, 2 runs (2 to 5 atoms): 90 to 269 s each on 16 vCPUs (AMD EPYC, Intel Xeon).", "a reference gas, relaxed in r²SCAN+rVV10 in VASP, with its vibrations, 2 runs (2 to 5 atoms): 550 to 2,214 s each on 16 vCPUs (AMD EPYC).", "single points in r²SCAN and r²SCAN+rVV10 in VASP, with Bader charges by critic2, and r²SCAN's levels on the fine mesh, 7 runs (107 to 109 atoms): 2,044 to 4,499 s each on 32 vCPUs (AMD EPYC, Intel Xeon).", "a PBEsol single point in VASP, on the coarse mesh, 7 runs (107 to 109 atoms): 624 to 945 s each on 16 vCPUs (AMD EPYC, Intel Xeon).", "a RPBE single point in VASP, on the coarse mesh, 7 runs (107 to 109 atoms): 610 to 1,061 s each on 16 vCPUs (AMD EPYC, Intel Xeon).", "a search for forms and paths with the learned potential PET-OMat-S 1.0, which only proposes structures (109 atoms): 496 s on 8 vCPUs (AMD EPYC).", "a search for forms and paths with the learned potential PET-MAD-S 1.6, which only proposes structures (109 atoms): 697 s on 8 vCPUs (AMD EPYC).", "the choice of the next runs, with any further paths from the learned potential PET-OMat-S 1.0, 3 runs: 2 to 3 s each on 4 vCPUs (AMD EPYC).", "a r²SCAN single point in VASP, to screen a proposed structure, 12 runs (107 to 109 atoms): 352 to 699 s each on 16 vCPUs (AMD EPYC, Intel Xeon).", "a r²SCAN relaxation in VASP, with the guest's force constants, 3 runs (108 to 109 atoms): 1,410 to 1,540 s each on 32 vCPUs (AMD EPYC, Intel Xeon).", "a r²SCAN search for a saddle in VASP, with the guest's force constants and a descent to its ends (109 atoms): 3,025 s on 32 vCPUs (AMD EPYC).", "PBEsol single points in VASP, with and without spin, 4 runs (108 to 109 atoms): 931 to 1,535 s each on 16 vCPUs (AMD EPYC, Intel Xeon).", "a search for single sites' forms with the learned potential PET-MAD-S 1.6, which only proposes structures, 2 runs (107 atoms): 207 to 597 s each on 4 vCPUs (AMD EPYC).", "a search for single sites' forms with the learned potential PET-OMat-S 1.0, which only proposes structures, 2 runs (107 atoms): 274 to 475 s each on 4 vCPUs (AMD EPYC).", "a r²SCAN relaxation in VASP, 2 runs (107 atoms): 581 to 623 s each on 32 vCPUs (AMD EPYC, Intel Xeon).", "a search for the guest's forms at a vacancy with the learned potential PET-OMat-S 1.0, which only proposes structures, 4 runs (108 atoms): 107 to 225 s each on 8 vCPUs (AMD EPYC, Intel Xeon).", "a search for the guest's forms at a vacancy with the learned potential PET-MAD-S 1.6, which only proposes structures, 2 runs (108 atoms): 206 to 309 s each on 8 vCPUs (AMD EPYC)."]}